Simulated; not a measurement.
{"formula": "Y5GaS9", "space_group": "P-1", "property": "band gap", "method": {"name": "HSE06, without phonons or spin–orbit coupling, but for the values that name the coupling", "program": "dft", "known_error": "In our tests on 150 semiconductors to which it gave 1 to 4 eV, HSE06 missed the measured gap by 0.3 eV on average, and was up to about 1 eV too narrow in ionic ones."}, "notes": ["Coordinates of k are in the reciprocal axes of the conventional cell."], "structure": {"cell": {"a": 7.938, "b": 10.174, "c": 10.308, "alpha": 106.14, "beta": 100.08, "gamma": 101.85}, "sites": [["Y", "2i", 0.0372, 0.1953, 0.4577], ["Y", "2i", 0.1359, 0.8557, 0.2214], ["Y", "2i", 0.2486, 0.4883, 0.0144], ["Y", "2i", 0.3118, 0.8191, 0.8756], ["Y", "2i", 0.3624, 0.1571, 0.7641], ["Ga", "2i", 0.379, 0.5963, 0.474], ["S", "2i", 0.0509, 0.6675, 0.9567], ["S", "2i", 0.0888, 0.9793, 0.813], ["S", "2i", 0.1406, 0.3228, 0.7382], ["S", "2i", 0.1927, 0.659, 0.606], ["S", "2i", 0.2279, 0.0036, 0.4929], ["S", "2i", 0.3323, 0.3528, 0.3995], ["S", "2i", 0.3484, 0.6772, 0.2839], ["S", "2i", 0.4171, 0.9919, 0.1534], ["S", "2i", 0.4812, 0.334, 0.0371]], "relaxed_in": "r²SCAN+rVV10", "starting_structure": "a guess, made by putting other elements into another crystal's structure, and relaxing or resizing it with learned potentials"}, "values": {"band_gap_eV": 2.82, "gap_type": "indirect, but nearly direct", "valence_top_at": "Γ", "conduction_bottom_at": "zone-boundary point k = (0, 0.5, −0.5)", "least_direct_gap_eV": 2.85, "least_direct_gap_at": "Γ", "band_gap_with_spin_orbit_eV": 2.81}, "ground_state": {"method": "r²SCAN+rVV10", "program": "dft", "energy_above_hull_meV_per_atom": 30, "band_gap_eV": 2.23, "magnetic_order": "none"}, "notes_on_the_results": {"notes": ["The gap with spin–orbit coupling is HSE06's, less the 0.01 eV that the coupling takes from the gap in r²SCAN on this structure."]}, "run_times": {"this_property": ["HSE06 single point with band energies (30 atoms, 12 k-points, bands at 4 k-points): 37 s on 32 vCPUs (AMD EPYC).", "r²SCAN single point (30 atoms, 12 k-points): 20 s on 4 vCPUs (AMD EPYC).", "r²SCAN single point (30 atoms, 60 k-points): 20 s on 16 vCPUs (AMD EPYC).", "r²SCAN single point with band energies, 2 runs (30 atoms, 12 k-points): 18 s (bands at 22 k-points) and 25 s (bands at 64 k-points) on 16 vCPUs (AMD EPYC).", "r²SCAN+SOC single point with band energies (30 atoms, 12 k-points, with a search for the band edges over many further k-points): 28 s on 16 vCPUs (AMD EPYC).", "Together these used 45 vCPU-minutes.", "Of these, the runs added for a study of the band edges with spin–orbit coupling (methods run: r²SCAN, r²SCAN+SOC) used 26 vCPU-minutes.", "A calculation may also rest on runs that weren't added for it."]}}